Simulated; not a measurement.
{"title": "N dissolved in Mo, between its sites and at its vacancies", "series": ["Light impurities in Mo, at vacancies", "Light impurities in Mo, between the sites", "N in elemental metals, at vacancies", "N in elemental metals, between the sites"], "method": "Plane-wave PAW DFT in VASP 6.6.1, in a neutral periodic cell of the ideal crystal, of fixed size, with no spin–orbit coupling. The supercells have no spin, though PBEsol tested the guest's main structures for a moment. The learned potentials PET-OMat-S 1.0 and PET-MAD-S 1.6 proposed structures and shaped the optimiser's steps, and give none of the values. r²SCAN relaxed them with quicker settings: a coarse 2×2×2 k-mesh, a smearing of 0.2 eV, a cutoff of 400 eV, and softer PAW datasets, some with fewer semicore shells. Those also gave the guest's force constants, by central differences with the host held still. Its final energies are single points at 500 eV, with the recommended or harder datasets, on a 5×5×5 mesh in the coarse mesh's density (Harris's energy), extrapolated from a smearing of 0.1 eV to none. For those each structure was given any symmetry that it had within 0.1 Å, and stretched to those datasets' lattice, which was relaxed at 800 eV. r²SCAN+rVV10, PBEsol and RPBE gave single points at those structures on the coarse mesh, stretched to each one's own lattice (for r²SCAN+rVV10 only to first order, by the pressure), and take r²SCAN's correction for the mesh and its force constants. Each relaxed its own gases and elements.", "search": "Each potential relaxed the guest from starts all over the crystal and within 2.8 Å of each vacancy, and shook the lowest forms. r²SCAN screened the unlike low ones by single points, and relaxed the likeliest. A lower form can be missed, and the guest meets no other defect or guest. Twenty random cases were searched again, harder and from another seed but with the same potentials. They gave no lower interstitial, and one trap that was 0.04 eV lower. ", "definitions": "A solution energy is that of putting one guest atom in the crystal, in the lowest form found, and is positive where that costs energy. It's static unless it has the zero-point energies, of the guest and the gas alone. At a vacancy the guest may take the empty site or lie beside it, and the removed atom joins the host. A binding energy is that gained when an interstitial guest meets a vacancy that is already there. A solubility is the guests per host atom in equilibrium with 1 bar of each named gas, for an ideal gas and guests that don't meet. Above about −2 it only says how far the guest's activity must fall for the solution to be dilute, and any compound that the guest forms with the host would cap it. Values at a temperature count the guest's own harmonic vibrations and its equivalent places, but not the host's vibrations, expansion, melting or changes of phase, which can be worth a decade or two. A relaxation volume is the defect's swelling of the crystal at a fixed shape: the rise in the cell's pressure times its volume, over the bulk modulus for an even scaling of the perfect crystal. A free crystal's can differ much where the crystal is anisotropic or its atoms shift under pressure, and a small one even in sign. The strain energy is roughly what the even swelling would release, and hasn't been taken off.", "known_errors": "The main method was set against measurements of B, C, N or O in metals, few of which are the metals of chips: 4 heats of solution were off by 35% on average (0.32 eV, at worst 0.76, and 1 too high), and their changes between hosts by 29%, with the right sign in 3 of the 3 large ones; 3 heats of solution under −2 eV were off by 3% on average (0.18 eV, at worst 0.25, and 2 too high), and their changes between hosts by 15%, with the right sign in 2 of the 2 large ones; 3 solubilities were off by 1.6 decades on average (at worst 1.6, and 1 too high). That missed our marks for the heats of solution. Any other quantity here is unchecked. In tests, a still finer mesh moved solution and binding energies by up to 0.07 eV (6%) in eight cases, harder datasets at 600 eV by up to 0.04 eV (1%) in six, and a self-consistent density moved five solution energies by up to 0.03 eV (1%). Seventeen metals' vacancies were within 3% of a second program's. The fine mesh's own correction can be 0.6 eV (20 to 60%), so the other methods, which borrow it, aren't wholly independent. The cell's size wasn't tested. Relaxation volumes come from the coarse mesh, and were up to 12% off for five interstitials, and probably about 20% for copper's vacancy, though one doubtful test gave 50%.", "host": {"name": "Mo", "structure": "body-centred cubic", "space_group": "Im-3m (229)", "r²SCAN lattice constants, Å": [3.156, 3.156, 3.156], "r²SCAN bulk modulus, under a uniform stretch with no relaxation, GPa": 270, "supercell": "108 sites, about 13 Å or more from their images"}, "forms": {"as an interstitial": {"solution energy, eV": {"from N₂ gas": {"static": {"r²SCAN": 0.58, "r²SCAN+rVV10": 0.47, "PBEsol": 0.29, "RPBE": 0.95}, "with zero-point energies": {"r²SCAN": 0.6, "r²SCAN+rVV10": 0.49, "PBEsol": 0.31, "RPBE": 0.97}}, "from NH₃, leaving H₂": {"static": {"r²SCAN": 1.57, "r²SCAN+rVV10": 1.47, "PBEsol": 1.52, "RPBE": 1.77}, "with zero-point energies": {"r²SCAN": 1.15, "r²SCAN+rVV10": 1.05, "PBEsol": 1.11, "RPBE": 1.36}}}, "agreement": "r²SCAN, r²SCAN+rVV10, PBEsol and RPBE put the static solution energy from N₂ gas from 0.29 to 0.95 eV, a spread of 114% of r²SCAN's value.", "log₁₀ of the solubility in this form": {"under N₂": {"100 °C": {"r²SCAN": -11.8, "r²SCAN+rVV10": -10.3, "PBEsol": -7.9, "RPBE": -16.8}, "400 °C": {"r²SCAN": -8.3, "r²SCAN+rVV10": -7.4, "PBEsol": -6.1, "RPBE": -11.0}, "800 °C": {"r²SCAN": -6.6, "r²SCAN+rVV10": -6.1, "PBEsol": -5.2, "RPBE": -8.3}}, "under NH₃ and H₂": {"100 °C": {"r²SCAN": -15.0, "r²SCAN+rVV10": -13.6, "PBEsol": -14.5, "RPBE": -17.9}, "400 °C": {"r²SCAN": -7.5, "r²SCAN+rVV10": -6.7, "PBEsol": -7.2, "RPBE": -9.1}, "800 °C": {"r²SCAN": -3.8, "r²SCAN+rVV10": -3.3, "PBEsol": -3.6, "RPBE": -4.8}}}, "r²SCAN's lowest form": {"form": "The guest lies 1.58 Å from the nearest site, which is one of Mo.", "guest's nearest atoms' distances, Å": {"Mo": [1.94, 1.94, 2.18, 2.18, 2.18, 2.18]}, "guest's Bader charge, e": -1.51, "guest's Bader volume, Å³": 8.3, "quanta of the guest's vibrations, meV": [45, 45, 102], "relaxation volume, Å³": 7.4, "strain energy of the fixed cell, eV": 0.03, "atoms around the guest (x y z from it, Å)": "Mo -1.94 0.00 0.00; Mo 1.94 0.00 0.00; Mo 0.00 -1.54 -1.54; Mo 0.00 1.54 1.54; Mo 0.00 -1.54 1.54; Mo 0.00 1.54 -1.54; Mo 1.60 0.00 3.16; Mo 1.60 -3.16 0.00"}}, "at a vacancy": {"lone vacancy's formation energy, eV": {"r²SCAN": 3.09, "r²SCAN+rVV10": 3.22, "PBEsol": 2.96, "RPBE": 2.77}, "solution energy, with the making of the vacancy, eV": {"from N₂ gas": {"static": {"r²SCAN": 1.68, "r²SCAN+rVV10": 1.64, "PBEsol": 1.32, "RPBE": 1.88}, "with zero-point energies": {"r²SCAN": 1.7, "r²SCAN+rVV10": 1.66, "PBEsol": 1.34, "RPBE": 1.9}}, "from NH₃, leaving H₂": {"static": {"r²SCAN": 2.67, "r²SCAN+rVV10": 2.64, "PBEsol": 2.54, "RPBE": 2.7}, "with zero-point energies": {"r²SCAN": 2.25, "r²SCAN+rVV10": 2.22, "PBEsol": 2.13, "RPBE": 2.29}}}, "binding energy, eV": {"static": {"r²SCAN": 1.98, "r²SCAN+rVV10": 2.05, "PBEsol": 1.94, "RPBE": 1.84}, "with zero-point energies": {"r²SCAN": 1.99, "r²SCAN+rVV10": 2.05, "PBEsol": 1.94, "RPBE": 1.84}}, "agreement": "r²SCAN, r²SCAN+rVV10, PBEsol and RPBE put the static binding energy from 1.84 to 2.05 eV, a spread of 11% of r²SCAN's value.", "log₁₀ of the vacancies per host atom that would trap half of the guests": {"100 °C": {"r²SCAN": -27.0, "r²SCAN+rVV10": -27.9, "PBEsol": -26.5, "RPBE": -25.1}, "400 °C": {"r²SCAN": -15.1, "r²SCAN+rVV10": -15.6, "PBEsol": -14.7, "RPBE": -14.0}, "800 °C": {"r²SCAN": -9.5, "r²SCAN+rVV10": -9.8, "PBEsol": -9.3, "RPBE": -8.9}}, "log₁₀ of the solubility in this form, with vacancies in equilibrium": {"under N₂": {"100 °C": {"r²SCAN": -26.4, "r²SCAN+rVV10": -25.9, "PBEsol": -21.5, "RPBE": -29.1}, "400 °C": {"r²SCAN": -16.3, "r²SCAN+rVV10": -16.0, "PBEsol": -13.6, "RPBE": -17.8}, "800 °C": {"r²SCAN": -11.5, "r²SCAN+rVV10": -11.3, "PBEsol": -9.8, "RPBE": -12.5}}, "under NH₃ and H₂": {"100 °C": {"r²SCAN": -29.7, "r²SCAN+rVV10": -29.2, "PBEsol": -28.0, "RPBE": -30.2}, "400 °C": {"r²SCAN": -15.5, "r²SCAN+rVV10": -15.3, "PBEsol": -14.6, "RPBE": -15.8}, "800 °C": {"r²SCAN": -8.8, "r²SCAN+rVV10": -8.6, "PBEsol": -8.2, "RPBE": -9.0}}}, "in r²SCAN": {"form": "The guest lies 1.38 Å from the nearest site, which is one of Mo. Site with no atom of its own within 0.7 Å: Mo (1.4 Å from the guest).", "guest's nearest atoms' distances, Å": {"Mo": [2.03, 2.12, 2.12, 2.12, 2.12]}, "guest's Bader charge, e": -1.38, "guest's Bader volume, Å³": 10.0, "quanta of the guest's vibrations, meV": [62, 62, 68], "relaxation volume, Å³": -3.4, "strain energy of the fixed cell, eV": 0.01, "atoms around the guest (x y z from it, Å)": "Mo 0.00 0.00 -2.03; Mo -1.49 -1.49 -0.14; Mo 1.49 1.49 -0.14; Mo 1.49 -1.49 -0.14; Mo -1.49 1.49 -0.14; Mo 0.00 -3.15 1.41; Mo -3.15 0.00 1.41; Mo 3.15 0.00 1.41; Mo 0.00 3.15 1.41"}}}, "run_times": ["a perfect crystal, relaxed in r²SCAN in VASP, 3 runs (1 atoms): 62 to 124 s each on 32 vCPUs (AMD EPYC).", "a perfect crystal, relaxed in PBEsol in VASP, 2 runs (1 atoms): 40 to 48 s each on 32 vCPUs (AMD EPYC).", "a perfect crystal, relaxed in RPBE in VASP, 2 runs (1 atoms): 36 to 49 s each on 32 vCPUs (AMD EPYC).", "a perfect crystal, relaxed in r²SCAN+rVV10 in VASP, 2 runs (1 atoms): 50 to 160 s each on 32 vCPUs (AMD EPYC).", "a reference gas, relaxed in r²SCAN in VASP, with its vibrations, 3 runs (2 to 4 atoms): 197 to 542 s each on 16 vCPUs (AMD EPYC).", "a reference gas, relaxed in PBEsol in VASP, with its vibrations, 3 runs (2 to 4 atoms): 131 to 211 s each on 16 vCPUs (AMD EPYC).", "a reference gas, relaxed in RPBE in VASP, with its vibrations, 3 runs (2 to 4 atoms): 90 to 210 s each on 16 vCPUs (AMD EPYC).", "a reference gas, relaxed in r²SCAN+rVV10 in VASP, with its vibrations, 3 runs (2 to 4 atoms): 550 to 1,448 s each on 16 vCPUs (AMD EPYC).", "single points in r²SCAN and r²SCAN+rVV10 in VASP, with Bader charges by critic2, and r²SCAN's levels on the fine mesh, 5 runs (107 to 109 atoms): 4,080 to 6,311 s each on 32 vCPUs (AMD EPYC, Intel Xeon).", "a PBEsol single point in VASP, on the coarse mesh, 5 runs (107 to 109 atoms): 1,042 to 1,900 s each on 16 vCPUs (AMD EPYC, Intel Xeon).", "a RPBE single point in VASP, on the coarse mesh, 5 runs (107 to 109 atoms): 1,213 to 2,086 s each on 16 vCPUs (AMD EPYC).", "a search for forms and paths with the learned potential PET-OMat-S 1.0, which only proposes structures (109 atoms): 375 s on 8 vCPUs (AMD EPYC).", "a search for forms and paths with the learned potential PET-MAD-S 1.6, which only proposes structures (109 atoms): 481 s on 8 vCPUs (AMD EPYC).", "the choice of the next runs, with any further paths from the learned potential PET-OMat-S 1.0, 3 runs: 2 to 4 s each on 4 vCPUs (AMD EPYC).", "a r²SCAN single point in VASP, to screen a proposed structure, 4 runs (107 to 109 atoms): 964 to 2,327 s each on 16 vCPUs (AMD EPYC, Intel Xeon).", "a r²SCAN relaxation in VASP, with the guest's force constants, 2 runs (108 to 109 atoms): 5,268 to 5,274 s each on 32 vCPUs (AMD EPYC, Intel Xeon).", "a r²SCAN search for a saddle in VASP, with the guest's force constants and a descent to its ends (109 atoms): 6,707 s on 32 vCPUs (AMD EPYC).", "PBEsol single points in VASP, with and without spin, 3 runs (108 to 109 atoms): 3,528 to 5,420 s each on 16 vCPUs (AMD EPYC, Intel Xeon).", "a search for single sites' forms with the learned potential PET-MAD-S 1.6, which only proposes structures (107 atoms): 190 s on 4 vCPUs (AMD EPYC).", "a search for single sites' forms with the learned potential PET-OMat-S 1.0, which only proposes structures (107 atoms): 145 s on 4 vCPUs (AMD EPYC).", "a r²SCAN relaxation in VASP (107 atoms): 2,595 s on 32 vCPUs (AMD EPYC).", "a search for the guest's forms at a vacancy with the learned potential PET-OMat-S 1.0, which only proposes structures (108 atoms): 157 s on 8 vCPUs (AMD EPYC).", "a search for the guest's forms at a vacancy with the learned potential PET-MAD-S 1.6, which only proposes structures (108 atoms): 237 s on 8 vCPUs (AMD EPYC)."]}